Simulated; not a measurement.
{"material": "I-42d AgInTe₂(001) on Fm-3m CsF(100)", "family": "junctions of semiconductors and insulators", "design": {"substrate": "CsF", "film": "AgInTe2", "fit": 1}, "method": "One abrupt interface between two stoichiometric slabs in vacuum, at 0 K, with the film strained to the substrate. Indices are on the axes of each space group's standard setting. Each crystal was relaxed beforehand in r²SCAN+rVV10 in VASP. The learned potential PET-MAD ranked its faces and endings, and with D3 chose the arrangement, and but for magnetic metals and some other magnets set the film's thinning and inner displacements and each slab's far face, which DFT holds as they are. r²SCAN+rVV10 in our DFT code (PAW, 480 eV, dipole correction) relaxed up to 6 Å on each side of the interface, and the same atoms of each slab alone, for up to three pairs of endings. The values are those of the pair with the highest work of separation less the cost of its two cuts, which is the potential's less what the bare slabs gain in DFT. Band edges are those of the unstrained bulk crystals in HSE06, plus any spin–orbit shift from r²SCAN in VASP, lined up by the atoms' potentials in each slab's middle, and followed to the interface along any field there.", "check_against_measurements": {"summary": "The valence offsets were compared with published measurements on 103 pairs, whatever face was measured, and the conduction offsets on 40, many of them derived from measured gaps. They were 0.91 and 0.93 eV off (root mean square). Half of the valence offsets were within 0.38 eV, but 19 missed by over 1 eV, and the worst by 3.9 eV. Sorted afterwards, those with a face that is said to be made neutral by a partly filled plane, or with a warning of a field, did no better than predicting no change, and those with a gap of over 6 eV were about 1.2 eV off. The work and the dipole are unchecked. About a fifth of the library was added after this comparison: most of its magnets, ordered alloys and semimetals, every crystal of over 24 atoms, and those with Pr, Nd or a noble gas.", "properties": {"valence offset": {"bar": "missed, with a mean error in a change of 0.92 eV, against a bar of 0.35 and 1.76 for predicting no change", "least_change_taken_as_resolved": "0.95 eV"}, "conduction offset": {"bar": "missed, with a mean error in a change of 0.70 eV, against a bar of 0.35 and 1.42 for predicting no change", "least_change_taken_as_resolved": "0.95 eV"}}}, "known_limit": "Our DFT code often warns that a k-mesh, which is shifted off Γ, lacks the crystal's symmetry. For 107 bulk crystals with that warning, the HSE06 gaps were within 0.1 eV of VASP's. Its effect on the slabs is untested.", "warnings": ["Nothing tests how far the two crystals would react in time, or whether this interface could be grown. Other faces, endings or oxygen contents can give very different values."], "caution": "Some of these results are doubtful; see the notes after them.", "substrate": {"formula": "CsF", "space_group": "Fm-3m", "lattice_lengths_A": [5.951, 5.951, 5.951], "face": "(100)", "cells_in_the_ending": 1, "outer_planes_before_relaxing": "CsF, CsF at 3.0 Å", "on_the_relaxed_bare_face": "each element's outermost atom lies at a depth of 0.0 Å for Cs and 0.1 Å for F", "hse06_gap_eV": 7.35, "r2scan_rvv10_gap_without_spin_orbit_coupling_eV": 6.09, "spin_orbit_coupling_included": true, "bare_ionisation_energy_eV": 6.79, "bare_electron_affinity_eV": -0.56}, "film": {"formula": "AgInTe2", "space_group": "I-42d", "lattice_lengths_A": [6.496, 6.496, 12.691], "face": "(001)", "cells_in_the_ending": 1, "outer_planes_before_relaxing": "Te, AgIn at 1.6 Å (the cut goes through a plane of Te₂, and leaves it partly filled, with Te)", "on_the_relaxed_bare_face": "each element's outermost atom lies at a depth of 0.0 Å for Te, 1.8 Å for Ag and 2.1 Å for In", "note": "The lattice lengths are the unstrained crystal's, and the bare levels the strained film's.", "hse06_gap_eV": 0.8, "r2scan_rvv10_gap_without_spin_orbit_coupling_eV": 0.55, "spin_orbit_coupling_included": true, "bare_ionisation_energy_eV": 5.77, "bare_electron_affinity_eV": 4.97}, "fit": "2 cells of AgInTe₂(001) on 5 of CsF(100), with [110] along [01-3], in 88.5 Å² and 126 atoms; the film is strained by +2.4% and +2.4% in the plane and −3.7% along its normal", "values": {"valence_offset_eV": 1.73, "conduction_offset_eV": -4.82, "work_of_separation_J_per_m2": 0.13, "shortest_distance_across_A": 2.67, "interface_dipole_eV": 0.71, "alignment": "straddling (type I), with the lower conduction edge in AgInTe₂ and the higher valence edge in AgInTe₂"}, "standard_errors": {}, "definitions": {"valence_offset_eV": "The film's valence edge less the substrate's.", "conduction_offset_eV": "The film's conduction edge less the substrate's.", "work_of_separation_J_per_m2": "The energy to part the interface into two relaxed slabs, with the film still strained.", "shortest_distance_across_A": "The shortest distance between an atom of the substrate and one of the film.", "interface_dipole_eV": "How far joining raises the film's levels against the substrate's, from where a common vacuum level puts them."}, "search": ["the learned potential PET-MAD, with D3's dispersion, relaxed 32 placings, and has a work of separation of 0.16 J/m² for this one", "CsF ends, before relaxing and in one cell of its face, in CsF, CsF at 3.0 Å", "AgInTe₂ ends, before relaxing and in one cell of its face, in Te, AgIn at 1.6 Å (the cut goes through a plane of Te₂, and leaves it partly filled, with Te)"], "other_endings": [], "bonding": "shortest distance across 2.67 Å (Te–F, the film's atom first); contacts within 1.17 times their covalent radii and 0.7 Å of both atoms' shortest: Te–Cs 2.3 per nm² at 3.81–4.46 Å", "structure": {"cell_A": [[4.208, 8.416, 0.0], [-8.416, 4.208, 0.0], [0.0, 0.0, 57.6]], "symbols": "Cs F Cs F Cs F Cs F Cs F Cs F Cs F Cs F Cs F Cs F Cs F Cs F Cs F Cs F Cs F Cs F Cs F Cs F Cs F Cs F Cs F Cs F Cs F Cs F Cs F Cs F Cs F Cs F Cs F Cs F Cs F Cs F Cs F Cs F Cs F Te Ag In Te Te Ag In Te Te Ag In Te Te Ag In Te Te Ag In Te Te Ag In Te Te Ag In Te Te Ag In Te Te Ag In Te Te Ag In Te Te Ag In Te Te Ag In Te Te Ag In Te Te Ag In Te", "substrate_atoms": 70, "positions_from_the_learned_potential_A": [[-4.21, 4.21, 7.16], [-2.11, 6.31, 7.28], [-2.1, 6.32, 10.18], [-4.21, 4.22, 10.11], [-4.21, 4.21, 13.17], [-2.1, 6.31, 13.17], [-2.1, 6.31, 16.14], [-4.21, 4.21, 16.14], [-4.21, 4.21, 19.12], [-2.1, 6.31, 19.12], [-2.13, 6.28, 22.13], [-4.24, 4.19, 22.14], [-4.21, 4.14, 25.24], [-2.15, 6.28, 24.98], [-4.21, 8.42, 7.16], [-2.11, 10.52, 7.28], [-2.1, 10.53, 10.18], [-4.21, 8.42, 10.11], [-4.21, 8.42, 13.17], [-2.1, 10.52, 13.17], [-2.1, 10.52, 16.14], [-4.21, 8.42, 16.14], [-4.21, 8.42, 19.12], [-2.1, 10.52, 19.12], [-2.14, 10.52, 22.13], [-4.22, 8.39, 22.14], [-4.19, 8.43, 25.23], [-2.17, 10.54, 24.99], [-0.0, 0.0, 7.16], [-6.32, 6.31, 7.28], [-6.3, 6.32, 10.18], [-0.0, 0.01, 10.11], [0.0, 0.0, 13.17], [-6.31, 6.31, 13.17], [-6.31, 6.31, 16.14], [0.0, 0.0, 16.14], [0.0, 0.0, 19.12], [-6.31, 6.31, 19.12], [-6.33, 6.3, 22.21], [4.18, 8.42, 22.15], [4.1, 8.39, 25.28], [-6.3, 6.33, 25.13], [-0.0, 4.21, 7.16], [2.1, 6.31, 7.28], [2.11, 6.32, 10.18], [-0.0, 4.22, 10.11], [-0.0, 4.21, 13.17], [2.1, 6.31, 13.17], [2.1, 6.31, 16.14], [-0.0, 4.21, 16.14], [-0.0, 4.21, 19.12], [2.1, 6.31, 19.12], [2.1, 6.3, 22.14], [-0.0, 4.2, 22.16], [-0.05, 4.22, 25.28], [2.06, 6.28, 24.98], [-0.0, 8.42, 7.16], [-2.11, 2.1, 7.28], [-2.1, 2.11, 10.18], [-0.0, 8.42, 10.11], [-0.0, 8.42, 13.17], [-2.1, 2.1, 13.17], [-2.1, 2.1, 16.14], [-0.0, 8.42, 16.14], [-0.0, 8.42, 19.12], [-2.1, 2.1, 19.12], [-2.11, 2.1, 22.13], [-0.03, 8.41, 22.05], [-0.08, 8.4, 25.02], [-2.13, 2.08, 24.97], [-4.47, 4.04, 50.44], [-6.38, 3.74, 48.63], [-3.36, 2.86, 48.33], [-6.05, 6.66, 47.25], [-3.85, 10.97, 46.9], [-4.04, 5.77, 45.53], [-1.69, 9.81, 45.5], [-4.86, 3.55, 44.0], [-0.68, 1.42, 44.0], [-2.77, 2.49, 42.46], [-6.98, 4.59, 42.47], [-3.81, 10.89, 40.94], [-5.94, 6.7, 40.94], [0.39, 3.54, 39.41], [2.49, 7.75, 39.41], [-0.65, 1.44, 37.89], [-4.88, 3.53, 37.88], [-6.97, 4.59, 36.35], [-2.77, 2.48, 36.35], [-5.91, 6.68, 34.82], [-3.83, 10.91, 34.82], [2.58, 7.87, 33.29], [0.34, 3.48, 33.36], [-4.86, 3.66, 31.88], [-0.76, 1.54, 31.67], [-3.51, 1.93, 30.33], [-6.75, 5.16, 30.41], [-6.24, 6.19, 27.97], [1.85, 6.14, 50.44], [-0.07, 5.85, 48.63], [-5.46, 9.17, 48.33], [0.26, 8.76, 47.25], [-1.75, 4.66, 46.9], [2.28, 7.88, 45.53], [0.42, 3.5, 45.5], [1.45, 5.65, 44.0], [-2.78, 7.73, 44.0], [-4.87, 8.8, 42.46], [-0.66, 6.69, 42.47], [-1.71, 4.58, 40.94], [0.37, 8.81, 40.94], [-1.72, 9.85, 39.41], [-3.82, 5.64, 39.41], [-2.76, 7.76, 37.89], [1.43, 5.63, 37.88], [-0.66, 6.69, 36.35], [-4.87, 8.79, 36.35], [0.4, 8.79, 34.82], [-1.73, 4.6, 34.82], [-3.66, 5.9, 33.27], [-1.75, 9.86, 33.3], [1.6, 5.52, 31.87], [-2.73, 7.87, 31.53], [-6.24, 8.06, 29.85], [-0.17, 7.29, 30.62], [1.2, 8.39, 28.61]], "relaxed_positions_A": [[-4.21, 4.21, 7.16], [-2.11, 6.31, 7.28], [-2.1, 6.32, 10.18], [-4.21, 4.22, 10.11], [-4.21, 4.21, 13.17], [-2.1, 6.31, 13.17], [-2.1, 6.31, 16.14], [-4.21, 4.21, 16.14], [-4.21, 4.21, 19.12], [-2.1, 6.31, 19.12], [-2.13, 6.28, 22.09], [-4.24, 4.2, 22.15], [-4.18, 4.12, 25.16], [-2.16, 6.29, 24.97], [-4.21, 8.42, 7.16], [-2.11, 10.52, 7.28], [-2.1, 10.53, 10.18], [-4.21, 8.42, 10.11], [-4.21, 8.42, 13.17], [-2.1, 10.52, 13.17], [-2.1, 10.52, 16.14], [-4.21, 8.42, 16.14], [-4.21, 8.42, 19.12], [-2.1, 10.52, 19.12], [-2.14, 10.53, 22.08], [-4.23, 8.39, 22.16], [-4.17, 8.46, 25.14], [-2.15, 10.55, 24.97], [-0.0, 0.0, 7.16], [-6.32, 6.31, 7.28], [-6.3, 6.32, 10.18], [-0.0, 0.01, 10.11], [0.0, 0.0, 13.17], [-6.31, 6.31, 13.17], [-6.31, 6.31, 16.14], [0.0, 0.0, 16.14], [0.0, 0.0, 19.12], [-6.31, 6.31, 19.12], [-6.33, 6.3, 22.18], [4.19, 8.43, 22.17], [4.11, 8.38, 25.18], [-6.3, 6.33, 25.22], [-0.0, 4.21, 7.16], [2.1, 6.31, 7.28], [2.11, 6.32, 10.18], [-0.0, 4.22, 10.11], [0.0, 4.21, 13.17], [2.1, 6.31, 13.17], [2.1, 6.31, 16.14], [0.0, 4.21, 16.14], [0.0, 4.21, 19.12], [2.1, 6.31, 19.12], [2.1, 6.3, 22.1], [0.0, 4.19, 22.17], [-0.06, 4.24, 25.17], [2.06, 6.29, 24.99], [-0.0, 8.42, 7.16], [-2.11, 2.1, 7.28], [-2.1, 2.11, 10.18], [-0.0, 8.42, 10.11], [0.0, 8.42, 13.17], [-2.1, 2.1, 13.17], [-2.1, 2.1, 16.14], [0.0, 8.42, 16.14], [0.0, 8.42, 19.12], [-2.1, 2.1, 19.12], [-2.11, 2.11, 22.09], [-0.02, 8.41, 22.05], [-0.08, 8.41, 24.96], [-2.12, 2.07, 24.98], [-4.46, 4.04, 50.41], [-6.37, 3.74, 48.61], [-3.35, 2.86, 48.31], [-6.04, 6.66, 47.22], [-3.84, 10.97, 46.88], [-4.03, 5.77, 45.51], [-1.68, 9.81, 45.48], [-4.85, 3.55, 43.97], [-0.67, 1.42, 43.97], [-2.76, 2.49, 42.44], [-6.97, 4.59, 42.44], [-3.8, 10.89, 40.91], [-5.93, 6.71, 40.91], [0.4, 3.54, 39.38], [2.5, 7.75, 39.38], [-0.64, 1.45, 37.86], [-4.87, 3.53, 37.86], [-6.97, 4.59, 36.33], [-2.76, 2.48, 36.33], [-5.91, 6.68, 34.8], [-3.83, 10.91, 34.8], [2.57, 7.84, 33.26], [0.34, 3.47, 33.31], [-4.86, 3.63, 31.8], [-0.75, 1.51, 31.65], [-3.41, 1.93, 30.3], [-6.72, 5.22, 30.33], [-6.22, 6.23, 27.88], [1.85, 6.14, 50.41], [-0.06, 5.85, 48.61], [-5.45, 9.17, 48.31], [0.27, 8.76, 47.22], [-1.74, 4.66, 46.88], [2.28, 7.88, 45.51], [0.43, 3.5, 45.48], [1.46, 5.65, 43.97], [-2.77, 7.74, 43.97], [-4.86, 8.8, 42.44], [-0.66, 6.69, 42.44], [-1.7, 4.58, 40.91], [0.38, 8.81, 40.91], [-1.71, 9.85, 39.38], [-3.81, 5.64, 39.38], [-2.75, 7.76, 37.86], [1.44, 5.63, 37.86], [-0.65, 6.69, 36.33], [-4.86, 8.8, 36.33], [0.41, 8.79, 34.8], [-1.72, 4.6, 34.8], [-3.69, 5.85, 33.22], [-1.74, 9.85, 33.25], [1.57, 5.54, 31.82], [-2.75, 7.86, 31.52], [-6.22, 8.08, 29.8], [-0.21, 7.3, 30.54], [1.19, 8.36, 28.55]], "largest_force_eV_per_A": 0.058}, "notes_on_the_results": {"warnings": ["AgInTe₂'s bare levels, and so the dipole, are those of its partly filled plane, and may be far from a real surface's. So may the line-up, where the crystals hardly bond.", "The joined cell has rearranged, moving an atom of Ag in AgInTe₂ by 1.6 Å, and another search could end elsewhere."]}, "run_times": ["structure search with the learned potential PET-MAD and D3 (126 atoms): 235 s on 16 vCPUs (AMD EPYC).", "r²SCAN+rVV10 potentials and edges of a bulk crystal in our DFT code, 2 runs (2 to 8 atoms): 6 s each on 16 vCPUs (AMD EPYC).", "HSE06 band edges of a bulk crystal in our DFT code, 2 runs (2 to 8 atoms): 6 to 16 s each on 16 vCPUs (AMD EPYC).", "r²SCAN+rVV10 relaxation of a slab in our DFT code, 3 runs (56 to 126 atoms): 21 to 344 s each on 16 vCPUs (AMD EPYC, Intel Xeon).", "r²SCAN+rVV10 single point of a slab in our DFT code, 3 runs (56 to 126 atoms): 28 to 81 s each on 16 vCPUs (AMD EPYC, Intel Xeon)."]}